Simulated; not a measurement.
{"reaction": "AlH(CH3)2 + CH3SH → Al(CH3S)(CH3)2 + H2", "what": "Protolysis in the gas: the CH3S of CH3SH takes the place of H on Al, and that leaves with its H.", "about": "One reaction of two uncharged molecules in the gas. The first is a precursor for atomic layer or chemical vapour deposition, a fragment of one or the product of its earlier exchanges, and the other a co-reactant, etchant, by-product or radical that it may meet. Such reactions run where doses overlap, and are only analogues of those on a surface. The reaction was listed by rule, so the same pair may react faster in another way, and its molecules may never have been made. Each is taken as a monomer, though some, such as BH3 and many of Al's, dimerise. Formulas show which atoms are joined, and no multiple bonds.", "method": {"program": "PySCF 2.15.1, in Gaussian basis sets with density fitting. Elements beyond Kr have scalar-relativistic core potentials, and lighter ones no relativity.", "search": "The learned potential OrbMol-v2 searched each molecule's shapes, conformers and spins. It sought the path from random guesses with the bonds half made, and by drawing the free molecules together, and followed each saddle down on both sides. Isomers of one complex are taken to interconvert freely.", "structures": "The lowest few forms of each molecule and the lowest path's saddles were relaxed in ωB97X-D3(BJ), in def2-TZVP with def2-SVP on C and H. So were that path's intermediates, and the reactants' complex and the deepest one where the potential binds them by over 34 kJ/mol, in one whole spin. That functional also gave the harmonic vibrations (by finite differences), the dipoles, the Mayer bond orders and the Hirshfeld charges, whose free atoms are spherical, spin-restricted Hartree–Fock ones.", "energies": "Single points on those structures in def2-TZVPD, with no counterpoise correction. ωB97M-V is the main method, and each molecule has the spin that is lowest in it. Open shells are unrestricted, and so is a singlet saddle, pair's complex or molecule with a partly filled d shell, where ωB97X-D3(BJ) finds that lower. Those states were tested for stability only in that functional, from which the others start. The d⁰ molecules of Cr, Ru and Os were tested too, unless a doubt says otherwise, but are taken as open shells only where all four functionals prefer that by 8 kJ/mol or more, since exact exchange favours it. Other singlet molecules are restricted and untested. r²SCAN has no exact exchange, and usually puts barriers too low. Spin–orbit coupling is left out, but for the levels of free O, OH and halogen atoms, which are from separate first-order PBE0 runs in our DFT code.", "CCSD(T)": "On restricted Hartree–Fock orbitals with a frozen core, in def2-TZVPP, plus MP2's change on going to def2-QZVPP. It isn't extrapolated to a complete basis. Transition metals' outer s and p shells, and the d shells of Ga to Br and In to I, are correlated in these valence bases with no counterpoise correction, which overbinds their saddles and complexes (by up to 26 kJ/mol, or 39%, in a few tests in MP2).", "thermal_terms": "Ideal gases at 1 bar, of rigid rotors with unscaled harmonic vibrations, each in one conformer. The entropy of modes under about 100 cm⁻¹ is damped by Grimme's formula. All the methods share these terms.", "rates": "Transition-state theory from the free reactants over each saddle, with Eckart's tunnelling. That is in series with their meeting, as hard spheres 5 Å across, and with the products' parting, by detailed balance with such a meeting (or for a single product, with its falling apart at kT/h). They're forward rates, in the limit of high pressure, with any complex in a steady state. An error of 10 kJ/mol changes one eightfold at 300 °C. The shared entropies' error can be tenfold too, and isn't in the spread."}, "known_errors": ["Against measurements on small molecules, ωB97M-V missed three of our five marks. Its reaction enthalpies are off by 7 kJ/mol on average (8%) in 27 cases with no transition metal, which passed, and by 20 (24%) in 14 with one, which missed. Its 16 rates of abstraction are off threefold on average, which passed. Its 12 other rates are off twentyfold, and their changes between like cases by 106%, which missed. The worst are its only two of transition metals: Ti(NMe2)4 with NH3 is ten million times too slow, for no known reason, and Fe(CO)4 with H2, which changes spin, 20,000 times too fast. Its 20 activation energies are off by 7 kJ/mol (42%), which missed. In that order CCSD(T), which lacks that Ti case, is off by 6%, 16%, elevenfold, eightfold and 21%. Four more cases have no calculated rate. Nearly all the rates are of silanes and germanes, and none is of Mo, W, Ru, Rh or Ir, nor of an exchange between centres, a silylation, an addition to an oxo or a transfer of O.", "In 47 random cases with a rate, most of them small, a separate search from other random starts gave one over ten times higher in 1 (2%), by 300,000 times, and over ten times lower in 2.", "DFT refines only the potential's lowest saddle for a stage, unless that fails. "], "molecules": {"AlH(CH3)2": {"spin": "singlet", "reacting_bonds": ["Al–H 1.59 Å, order 0.94"], "charges_e": ["Al +0.55"], "dipole_D": 0.75, "symmetry_number": 2}, "CH3SH": {"spin": "singlet", "reacting_bonds": ["H–S 1.34 Å, order 0.98"], "dipole_D": 1.59, "symmetry_number": 1}, "Al(CH3S)(CH3)2": {"spin": "singlet", "reacting_bonds": ["Al–S 2.18 Å, order 1.20"], "charges_e": ["Al +0.52"], "dipole_D": 1.82, "symmetry_number": 1}, "H2": {"spin": "singlet", "reacting_bonds": ["H–H 0.76 Å, order 1.00"], "dipole_D": 0.0, "symmetry_number": 2}}, "reaction_enthalpy_at_298_K_kJ_mol": {"ωB97M-V": -97.9, "PW6B95-D3(BJ)": -101.8, "PBE0-D3(BJ)": -101.3, "r²SCAN-D4": -107.5, "CCSD(T)": -101.5, "range": "9.6 kJ/mol, 9% of their mean size", "signs": "agree"}, "of_which_zero_point_kJ_mol": -7.2, "reaction_entropy_at_298_K_J_mol_K": -42.3, "ωB97M-V_reaction_free_energy_at_1_bar_kJ_mol": {"100 °C": -81.7, "200 °C": -77.2, "300 °C": -73.0, "400 °C": -68.8}, "paths": [{"whole_spin": "singlet", "tries": 128, "path": "The lowest found. A lower one may exist.", "stages": [{"saddle_between": "the reactants' complex and the products' complex, by descents on the potential, whose saddle is like this one", "imaginary_mode_cm-1": "1062i", "enthalpy_over_the_free_reactants_at_298_K_kJ_mol": {"ωB97M-V": -4.1, "PW6B95-D3(BJ)": -14.4, "PBE0-D3(BJ)": -26.9, "r²SCAN-D4": -34.3, "CCSD(T)": -3.5, "range": "30.8 kJ/mol, 185% of their mean size", "signs": "agree"}, "of_which_zero_point_kJ_mol": 2.8, "entropy_at_298_K_J_mol_K": -169.6, "parting": ["Al–H 1.74 Å, order 0.57", "H–S 1.58 Å, order 0.49"], "forming": ["Al–S 2.38 Å, order 0.66", "H–H 1.15 Å, order 0.29"], "other_bonds_between_the_two": ["Al–H 1.86 Å, order 0.19"], "charge_on_the_first_reactants_atoms_e": -0.06, "structure_Å": "Al 0.00 0.00 0.00; C 1.64 0.69 0.81; H 1.46 1.36 1.67; H 2.28 -0.14 1.16; H 2.23 1.26 0.07; C -0.14 -1.10 -1.60; H 0.23 -0.58 -2.49; H -1.19 -1.40 -1.80; H 0.44 -2.03 -1.49; H -1.28 1.17 0.00; C -1.03 0.12 3.02; H -0.09 -0.23 3.46; H -0.91 1.17 2.70; H -1.83 0.08 3.78; S -1.49 -0.92 1.62; H -1.70 0.34 0.68"}], "lowest_complexes_found": [{"what": "the reactants' complex", "enthalpy_over_the_free_reactants_at_298_K_kJ_mol": {"ωB97M-V": -60.2, "PW6B95-D3(BJ)": -62.4, "PBE0-D3(BJ)": -66.8, "r²SCAN-D4": -66.4, "range": "6.6 kJ/mol, 10% of their mean size", "signs": "agree"}, "entropy_at_298_K_J_mol_K": -156.7, "parting": ["Al–H 1.61 Å, order 0.94", "H–S 1.34 Å, order 0.95"], "forming": ["Al–S 2.50 Å, order 0.43", "H–H 3.04 Å, order 0.00"], "charge_on_the_first_reactants_atoms_e": -0.3}]}], "rates": {"°C": [100, 200, 300, 400], "log10_rate_constant_cm3_per_molecule_and_s": {"ωB97M-V": [-14.7, -14.6, -14.5, -14.4], "PW6B95-D3(BJ)": [-13.3, -13.5, -13.6, -13.6], "PBE0-D3(BJ)": [-11.5, -12.1, -12.5, -12.7], "r²SCAN-D4": [-10.5, -11.3, -11.8, -12.1], "CCSD(T)": [-15.0, -14.9, -14.8, -14.7], "range": [4.5, 3.6, 3.0, 2.6]}, "ωB97M-V_log10_chance_per_collision": [-5.3, -5.3, -5.3, -5.2], "ωB97M-V_limited_at_300_°C_by": "a saddle", "ωB97M-V_tunnelling_factor_at_the_highest_saddle": [1.0, 1.0, 1.0, 1.0]}, "doubts": ["Some of these results are doubtful; see the notes after them."], "notes_on_the_results": {"doubts": ["Its highest saddle lies below the free reactants in electronic energy, where transition-state theory overstates the rate. No barrier was sought on the way into the complex before it."]}, "run_times": ["search over shapes, conformers and spins, with the learned potential OrbMol-v2, 4 runs (2 to 14 atoms): 12 to 38 s each on 4 vCPUs (AMD EPYC, Intel Xeon).", "ωB97X-D3(BJ) relaxations and vibrations, and single points in four functionals, in PySCF, 3 runs (2 to 10 atoms): 8 to 106 s each on 4 vCPUs (AMD EPYC).", "ωB97X-D3(BJ) relaxations and vibrations, and single points in four functionals, in PySCF (14 atoms): 360 s on 8 vCPUs (AMD EPYC).", "search for a reaction's path, with the learned potential OrbMol-v2, 2 runs (16 atoms): 329 to 330 s each on 16 vCPUs (AMD EPYC).", "ωB97X-D3(BJ) saddle search and vibrations, and single points in four functionals, in PySCF (16 atoms): 356 s on 8 vCPUs (AMD EPYC).", "ωB97X-D3(BJ) relaxation of a complex, its vibrations, and single points in four functionals, in PySCF (16 atoms): 416 s on 8 vCPUs (AMD EPYC).", "CCSD(T) in a triple-zeta basis, and MP2 in that and a quadruple-zeta one, in PySCF (16 atoms): 1,652 s on 16 vCPUs (Intel Xeon).", "CCSD(T) in a triple-zeta basis, and MP2 in that and a quadruple-zeta one, in PySCF, 3 runs (2 to 10 atoms): 4 to 158 s each on 4 vCPUs (AMD EPYC).", "CCSD(T) in a triple-zeta basis, and MP2 in that and a quadruple-zeta one, in PySCF (14 atoms): 443 s on 8 vCPUs (AMD EPYC)."]}